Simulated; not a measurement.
{"material": "Cmcm LaRh(010) on P6₃/mmc BN(0001)", "family": "metals on semiconductors and insulators", "design": {"substrate": "BN", "film": "LaRh", "fit": 1}, "method": "One abrupt interface between two stoichiometric slabs in vacuum, at 0 K, with the film strained to the substrate. Indices are on the axes of each space group's standard setting. Each crystal was relaxed beforehand in r²SCAN+rVV10 in VASP. The learned potential PET-MAD ranked its faces and endings, and with D3 chose the arrangement, and but for magnetic metals and some other magnets set the film's thinning and inner displacements and each slab's far face, which DFT holds as they are. r²SCAN+rVV10 in our DFT code (PAW, 480 eV, dipole correction) relaxed up to 6 Å on each side of the interface, and the same atoms of each slab alone, for up to three pairs of endings. The values are those of the pair with the highest work of separation less the cost of its two cuts, which is the potential's less what the bare slabs gain in DFT. Band edges are those of the unstrained bulk crystals in HSE06, plus any spin–orbit shift from r²SCAN in VASP, lined up by the atoms' potentials in each slab's middle, and followed to the interface along any field there.", "check_against_measurements": {"summary": "The barriers were compared with published measurements on 249 pairs, whatever face was measured and with a pair's two barriers related by its measured gap, and were 0.45 eV off for electrons and 0.53 for holes (root mean square), with the largest misses on wide gaps. Their differences between two substrates under one metal beat predicting none, though for electrons only narrowly without the gaps of over 5 eV, but those between two metals on one substrate didn't: they were 0.44 eV off against 0.38, though 70% of those measured at 0.2 eV or more had the right sign. The works were compared with those of 62 pairs, mostly from liquid drops on ceramics or glass and then raised by 28% (the median by which the solid metals' calculated surface energies exceed their liquids' measured surface tensions), and were 0.76 J/m² too high on average, most of all on nitrides, SiC and diamond, and their differences were worse than predicting none (1.04 against 0.54 J/m²). The dipole is unchecked. Where two metals' barriers were calculated to differ by 0.65 eV or more, the measured difference was typically a third of that, so a ranking of metals is the calculation's, and may not hold in real contacts. The 25 electron barriers that were calculated at 0.6 eV or less, with 1.5 eV or more for holes, were 0.5 eV too low on average. About a fifth of the library was added after this comparison: most of its magnets, ordered alloys and semimetals, every crystal of over 24 atoms, and those with Pr, Nd or a noble gas. Eleven electron barriers with those metals, seven of them Cr's, were then 0.77 eV off, or 0.43 without Cr on BN, which was 2.2 eV too low. Three more were stopped unfinished.", "properties": {"electron barrier": {"bar": "missed, with an error in a change of substrate of 0.63 eV, against a bar of 0.40 and 1.31 for predicting no change", "least_change_taken_as_resolved": "0.65 eV"}, "hole barrier": {"bar": "missed, with an error in a change of substrate of 0.80 eV, against a bar of 0.40 and 1.71 for predicting no change", "least_change_taken_as_resolved": "0.8 eV"}}, "failed": {"a barrier's change between two metals on one substrate": "an error of 0.44 eV, against a bar of 0.40 and 0.38 for predicting no change", "work of separation": "an error in a change of 1.04 J/m², against a bar of 0.45 and 0.54 for predicting no change"}}, "known_limit": "Against measurements of liquid metals on crystals with a gap, this method's works of separation did worse than predicting no change. They are those of ideal, clean faces, and can be many times the measured ones, above all on diamond, SiC and nitrides.", "warnings": ["Nothing tests how far the two crystals would react in time, or whether this interface could be grown. Other faces, endings or oxygen contents can give very different values."], "substrate": {"formula": "BN", "space_group": "P6_3/mmc", "lattice_lengths_A": [2.502, 2.502, 6.471], "face": "(0001)", "cells_in_the_ending": 1, "outer_planes_before_relaxing": "BN, BN at 3.2 Å", "on_the_relaxed_bare_face": "each element's outermost atom lies at a depth of 0.0 Å for N and 0.0 Å for B", "hse06_gap_eV": 5.52, "r2scan_rvv10_gap_without_spin_orbit_coupling_eV": 4.72, "spin_orbit_coupling_included": false, "bare_ionisation_energy_eV": 6.64, "bare_electron_affinity_eV": 1.13}, "film": {"formula": "LaRh", "space_group": "Cmcm", "lattice_lengths_A": [3.966, 11.513, 4.098], "face": "(010)", "cells_in_the_ending": 1, "outer_planes_before_relaxing": "La, Rh at 0.6 Å, Rh at 2.6 Å", "on_the_relaxed_bare_face": "each element's outermost atom lies at a depth of 0.0 Å for La and 0.6 Å for Rh", "note": "The lattice lengths are the unstrained crystal's, and the bare levels the strained film's.", "bare_work_function_eV": 2.84}, "fit": "5 cells of LaRh(010) on 15 of BN(0001), with [10-2] along [7-5-20], in 81.3 Å² and 220 atoms; the film is strained by +1.2% and −1.1% in the plane and +0.1% along its normal", "values": {"electron_barrier_eV": 0.84, "hole_barrier_eV": 4.67, "work_of_separation_J_per_m2": 0.4, "shortest_distance_across_A": 3.24, "interface_dipole_eV": 0.87}, "standard_errors": {}, "definitions": {"electron_barrier_eV": "The substrate's conduction edge less the Fermi level.", "hole_barrier_eV": "The Fermi level less the substrate's valence edge.", "work_of_separation_J_per_m2": "The energy to part the interface into two relaxed slabs, with the film still strained.", "shortest_distance_across_A": "The shortest distance between an atom of the substrate and one of the film.", "interface_dipole_eV": "How far joining raises the film's levels against the substrate's, from where a common vacuum level puts them."}, "search": ["the learned potential PET-MAD, with D3's dispersion, relaxed 32 placings, and has a work of separation of 0.50 J/m² for this one", "BN ends, before relaxing and in one cell of its face, in BN, BN at 3.2 Å", "LaRh ends, before relaxing and in one cell of its face, in La, Rh at 0.6 Å, Rh at 2.6 Å"], "other_endings": [], "bonding": "shortest distance across 3.24 Å (La–N, the film's atom first); contacts within 1.17 times their covalent radii and 0.7 Å of both atoms' shortest: La–N 1.2 per nm² at 3.24 Å, La–B 3.7 per nm² at 3.27–3.35 Å", "structure": {"cell_A": [[-2.502, 8.668, 0.0], [-8.758, -2.167, 0.0], [0.0, 0.0, 43.2]], "symbols": "B N B N B N B N B N B N B N B N B N B N B N B N B N B N B N B N B N B N B N B N B N B N B N B N B N B N B N B N B N B N B N B N B N B N B N B N B N B N B N B N B N B N B N B N B N B N B N B N B N B N B N B N B N B N B N B N B N B N B N B N B N B N B N B N B N B N B N B N B N B N B N B N B N B N B N B N B N B N B N B N B N B N B N B N B N B N B N B N B N B N La Rh Rh La La Rh Rh La La Rh Rh La La Rh Rh La La Rh Rh La La Rh Rh La La Rh Rh La La Rh Rh La La Rh Rh La La Rh Rh La", "substrate_atoms": 180, "positions_from_the_learned_potential_A": [[-7.49, 1.44, 7.48], [-6.24, 0.72, 7.48], [-6.27, 0.71, 10.8], [-7.52, 1.44, 10.8], [-7.51, 1.44, 14.17], [-6.26, 0.72, 14.17], [-6.26, 0.72, 17.41], [-7.51, 1.44, 17.41], [-7.5, 1.45, 20.75], [-6.25, 0.73, 20.76], [-6.25, 0.72, 24.0], [-7.5, 1.44, 24.02], [-8.74, 3.61, 7.48], [-7.49, 2.89, 7.48], [-7.52, 2.88, 10.8], [-8.77, 3.6, 10.8], [-8.76, 3.61, 14.17], [-7.51, 2.89, 14.17], [-7.51, 2.89, 17.41], [-8.76, 3.61, 17.41], [-8.75, 3.62, 20.75], [-7.5, 2.89, 20.76], [-7.5, 2.88, 23.99], [-8.76, 3.6, 24.06], [-9.99, 5.78, 7.48], [-8.74, 5.06, 7.48], [-8.77, 5.05, 10.8], [-10.02, 5.77, 10.8], [-10.01, 5.78, 14.17], [-8.76, 5.06, 14.17], [-8.76, 5.06, 17.41], [-10.01, 5.78, 17.41], [-10.0, 5.78, 20.74], [-8.75, 5.06, 20.75], [-8.76, 5.05, 24.04], [-10.02, 5.77, 24.04], [-4.99, 1.44, 7.48], [-3.74, 0.72, 7.48], [-3.76, 0.71, 10.8], [-5.01, 1.44, 10.8], [-5.0, 1.44, 14.17], [-3.75, 0.72, 14.17], [-3.75, 0.72, 17.41], [-5.0, 1.44, 17.41], [-5.0, 1.45, 20.75], [-3.75, 0.72, 20.75], [-3.75, 0.71, 23.98], [-5.0, 1.43, 23.95], [-6.24, 3.61, 7.48], [-4.99, 2.89, 7.48], [-5.01, 2.88, 10.8], [-6.27, 3.6, 10.8], [-6.26, 3.61, 14.17], [-5.0, 2.89, 14.17], [-5.0, 2.89, 17.41], [-6.26, 3.61, 17.41], [-6.25, 3.62, 20.75], [-5.0, 2.89, 20.75], [-5.01, 2.88, 23.98], [-6.25, 3.61, 23.95], [-7.49, 5.78, 7.48], [-6.24, 5.06, 7.48], [-6.27, 5.05, 10.8], [-7.52, 5.77, 10.8], [-7.51, 5.78, 14.17], [-6.26, 5.06, 14.17], [-6.26, 5.06, 17.41], [-7.51, 5.78, 17.41], [-7.5, 5.78, 20.74], [-6.25, 5.06, 20.76], [-6.26, 5.05, 23.97], [-7.51, 5.77, 23.95], [-6.24, -0.72, 7.48], [-7.49, 7.22, 7.48], [-7.52, 7.21, 10.8], [-6.27, -0.73, 10.8], [-6.26, -0.72, 14.17], [-7.51, 7.22, 14.17], [-7.51, 7.22, 17.41], [-6.26, -0.72, 17.41], [-6.25, -0.72, 20.74], [-7.5, 7.23, 20.75], [-7.5, 7.21, 23.98], [-6.26, -0.73, 24.08], [-2.49, 1.44, 7.48], [-1.23, 0.72, 7.48], [-1.26, 0.71, 10.8], [-2.51, 1.44, 10.8], [-2.5, 1.44, 14.17], [-1.25, 0.72, 14.17], [-1.25, 0.72, 17.41], [-2.5, 1.44, 17.41], [-2.5, 1.45, 20.75], [-1.25, 0.73, 20.75], [-1.24, 0.72, 24.03], [-2.5, 1.44, 24.06], [-3.74, 3.61, 7.48], [-2.49, 2.89, 7.48], [-2.51, 2.88, 10.8], [-3.76, 3.6, 10.8], [-3.75, 3.61, 14.17], [-2.5, 2.89, 14.17], [-2.5, 2.89, 17.41], [-3.75, 3.61, 17.41], [-3.75, 3.62, 20.75], [-2.5, 2.89, 20.76], [-2.5, 2.89, 24.01], [-3.75, 3.6, 24.02], [-4.99, 5.78, 7.48], [-3.74, 5.06, 7.48], [-3.76, 5.05, 10.8], [-5.01, 5.77, 10.8], [-5.0, 5.78, 14.17], [-3.75, 5.06, 14.17], [-3.75, 5.06, 17.41], [-5.0, 5.78, 17.41], [-5.0, 5.78, 20.74], [-3.74, 5.06, 20.75], [-3.75, 5.04, 24.03], [-5.01, 5.77, 24.08], [-3.74, -0.72, 7.48], [-4.99, 7.22, 7.48], [-5.01, 7.21, 10.8], [-3.76, -0.73, 10.8], [-3.75, -0.72, 14.17], [-5.0, 7.22, 14.17], [-5.0, 7.22, 17.41], [-3.75, -0.72, 17.41], [-3.75, -0.72, 20.74], [-5.0, 7.23, 20.75], [-5.01, 7.22, 24.06], [-3.75, -0.73, 23.94], [-8.74, -0.72, 7.48], [-7.49, -1.44, 7.48], [-7.52, -1.45, 10.8], [-8.77, -0.73, 10.8], [-8.76, -0.72, 14.17], [-7.51, -1.44, 14.17], [-7.51, -1.44, 17.41], [-8.76, -0.72, 17.41], [-8.76, -0.72, 20.75], [-7.5, -1.44, 20.75], [-7.51, -1.46, 24.04], [-8.75, -0.73, 23.95], [-1.23, 3.61, 7.48], [-8.74, 0.72, 7.48], [-8.77, 0.71, 10.8], [-1.26, 3.6, 10.8], [-1.25, 3.61, 14.17], [-8.76, 0.72, 14.17], [-8.76, 0.72, 17.41], [-1.25, 3.61, 17.41], [-1.25, 3.62, 20.75], [-8.76, 0.73, 20.76], [-8.75, 0.71, 24.02], [-1.24, 3.6, 24.04], [-2.49, 5.78, 7.48], [-9.99, 2.89, 7.48], [-10.02, 2.88, 10.8], [-2.51, 5.77, 10.8], [-2.5, 5.78, 14.17], [-10.01, 2.89, 14.17], [-10.01, 2.89, 17.41], [-2.5, 5.78, 17.41], [-2.49, 5.78, 20.75], [-10.0, 2.89, 20.76], [-10.02, 2.88, 24.01], [-2.51, 5.77, 23.94], [-3.74, 7.95, 7.48], [-2.49, 7.22, 7.48], [-2.51, 7.21, 10.8], [-3.76, 7.94, 10.8], [-3.75, 7.95, 14.17], [-2.5, 7.22, 14.17], [-2.5, 7.22, 17.41], [-3.75, 7.95, 17.41], [-3.75, 7.95, 20.74], [-2.5, 7.23, 20.76], [-2.51, 7.2, 23.98], [-3.75, 7.94, 24.06], [-8.77, -0.25, 35.72], [-2.64, 7.77, 35.13], [-7.26, 1.06, 33.14], [-7.39, -1.76, 32.61], [-7.28, 1.06, 30.14], [-7.43, -1.73, 29.59], [-8.78, -0.27, 27.6], [-2.63, 7.78, 27.01], [-8.52, 5.38, 35.72], [-8.64, 2.57, 35.13], [-7.01, 6.69, 33.14], [-7.14, 3.87, 32.61], [-7.01, 6.68, 30.15], [-7.15, 3.87, 29.56], [-8.52, 5.44, 27.7], [-8.63, 2.54, 27.02], [-5.77, 2.35, 35.72], [-5.89, -0.46, 35.13], [-4.26, 3.66, 33.14], [-4.39, 0.84, 32.61], [-4.26, 3.66, 30.14], [-4.37, 0.83, 29.58], [-5.75, 2.37, 27.68], [-5.89, -0.48, 27.1], [-3.02, -0.68, 35.72], [-5.64, 5.17, 35.13], [-1.5, 0.63, 33.14], [-4.14, 6.47, 32.61], [-1.51, 0.62, 30.13], [-4.13, 6.47, 29.57], [-2.98, -0.68, 27.66], [-5.61, 5.19, 27.06], [-2.77, 4.95, 35.72], [-2.89, 2.14, 35.13], [-10.01, 4.09, 33.14], [-1.39, 3.44, 32.61], [-10.02, 4.09, 30.12], [-1.37, 3.42, 29.54], [-2.74, 4.97, 27.66], [-2.91, 2.13, 27.05]], "relaxed_positions_A": [[-7.49, 1.44, 7.48], [-6.24, 0.72, 7.48], [-6.27, 0.71, 10.8], [-7.52, 1.44, 10.8], [-7.51, 1.44, 14.17], [-6.26, 0.72, 14.17], [-6.26, 0.72, 17.41], [-7.51, 1.44, 17.41], [-7.5, 1.44, 20.66], [-6.25, 0.72, 20.66], [-6.25, 0.73, 23.94], [-7.5, 1.44, 23.94], [-8.74, 3.61, 7.48], [-7.49, 2.89, 7.48], [-7.52, 2.88, 10.8], [-8.77, 3.6, 10.8], [-8.76, 3.61, 14.17], [-7.51, 2.89, 14.17], [-7.51, 2.89, 17.41], [-8.76, 3.61, 17.41], [-8.76, 3.61, 20.66], [-7.5, 2.89, 20.66], [-7.5, 2.89, 23.94], [-8.75, 3.6, 24.01], [-9.99, 5.78, 7.48], [-8.74, 5.06, 7.48], [-8.77, 5.05, 10.8], [-10.02, 5.77, 10.8], [-10.01, 5.78, 14.17], [-8.76, 5.06, 14.17], [-8.76, 5.06, 17.41], [-10.01, 5.78, 17.41], [-10.01, 5.78, 20.66], [-8.76, 5.05, 20.66], [-8.75, 5.06, 24.03], [-10.01, 5.78, 23.97], [-4.99, 1.44, 7.48], [-3.74, 0.72, 7.48], [-3.76, 0.71, 10.8], [-5.01, 1.44, 10.8], [-5.0, 1.44, 14.17], [-3.75, 0.72, 14.17], [-3.75, 0.72, 17.41], [-5.0, 1.44, 17.41], [-5.0, 1.44, 20.66], [-3.75, 0.72, 20.65], [-3.75, 0.71, 23.91], [-5.0, 1.44, 23.9], [-6.24, 3.61, 7.48], [-4.99, 2.89, 7.48], [-5.01, 2.88, 10.8], [-6.27, 3.6, 10.8], [-6.26, 3.61, 14.17], [-5.0, 2.89, 14.17], [-5.0, 2.89, 17.41], [-6.26, 3.61, 17.41], [-6.25, 3.61, 20.66], [-5.0, 2.89, 20.65], [-5.0, 2.88, 23.95], [-6.25, 3.61, 23.92], [-7.49, 5.78, 7.48], [-6.24, 5.06, 7.48], [-6.27, 5.05, 10.8], [-7.52, 5.77, 10.8], [-7.51, 5.78, 14.17], [-6.26, 5.06, 14.17], [-6.26, 5.06, 17.41], [-7.51, 5.78, 17.41], [-7.5, 5.78, 20.66], [-6.25, 5.05, 20.66], [-6.26, 5.06, 23.91], [-7.5, 5.78, 23.92], [-6.24, -0.72, 7.48], [-7.49, 7.22, 7.48], [-7.52, 7.21, 10.8], [-6.27, -0.73, 10.8], [-6.26, -0.72, 14.17], [-7.51, 7.22, 14.17], [-7.51, 7.22, 17.41], [-6.26, -0.72, 17.41], [-6.25, -0.73, 20.65], [-7.51, 7.22, 20.66], [-7.5, 7.22, 23.92], [-6.25, -0.72, 23.99], [-2.49, 1.44, 7.48], [-1.23, 0.72, 7.48], [-1.26, 0.71, 10.8], [-2.51, 1.44, 10.8], [-2.5, 1.44, 14.17], [-1.25, 0.72, 14.17], [-1.25, 0.72, 17.41], [-2.5, 1.44, 17.41], [-2.5, 1.44, 20.65], [-1.25, 0.72, 20.66], [-1.24, 0.72, 23.94], [-2.5, 1.44, 23.96], [-3.74, 3.61, 7.48], [-2.49, 2.89, 7.48], [-2.51, 2.88, 10.8], [-3.76, 3.6, 10.8], [-3.75, 3.61, 14.17], [-2.5, 2.89, 14.17], [-2.5, 2.89, 17.41], [-3.75, 3.61, 17.41], [-3.75, 3.61, 20.66], [-2.5, 2.89, 20.66], [-2.5, 2.89, 23.92], [-3.75, 3.61, 23.95], [-4.99, 5.78, 7.48], [-3.74, 5.06, 7.48], [-3.76, 5.05, 10.8], [-5.01, 5.77, 10.8], [-5.0, 5.78, 14.17], [-3.75, 5.06, 14.17], [-3.75, 5.06, 17.41], [-5.0, 5.78, 17.41], [-5.0, 5.78, 20.66], [-3.75, 5.05, 20.66], [-3.74, 5.05, 23.98], [-5.0, 5.77, 24.01], [-3.74, -0.72, 7.48], [-4.99, 7.22, 7.48], [-5.01, 7.21, 10.8], [-3.76, -0.73, 10.8], [-3.75, -0.72, 14.17], [-5.0, 7.22, 14.17], [-5.0, 7.22, 17.41], [-3.75, -0.72, 17.41], [-3.75, -0.73, 20.66], [-5.0, 7.22, 20.66], [-5.0, 7.22, 24.0], [-3.75, -0.73, 23.88], [-8.74, -0.72, 7.48], [-7.49, -1.44, 7.48], [-7.52, -1.45, 10.8], [-8.77, -0.73, 10.8], [-8.76, -0.72, 14.17], [-7.51, -1.44, 14.17], [-7.51, -1.44, 17.41], [-8.76, -0.72, 17.41], [-8.76, -0.73, 20.66], [-7.5, -1.45, 20.66], [-7.51, -1.44, 23.95], [-8.75, -0.72, 23.86], [-1.23, 3.61, 7.48], [-8.74, 0.72, 7.48], [-8.77, 0.71, 10.8], [-1.26, 3.6, 10.8], [-1.25, 3.61, 14.17], [-8.76, 0.72, 14.17], [-8.76, 0.72, 17.41], [-1.25, 3.61, 17.41], [-1.25, 3.61, 20.66], [-8.76, 0.72, 20.65], [-8.76, 0.72, 23.93], [-1.25, 3.61, 23.93], [-2.49, 5.78, 7.48], [-9.99, 2.89, 7.48], [-10.02, 2.88, 10.8], [-2.51, 5.77, 10.8], [-2.5, 5.78, 14.17], [-10.01, 2.89, 14.17], [-10.01, 2.89, 17.41], [-2.5, 5.78, 17.41], [-2.5, 5.78, 20.66], [-10.01, 2.89, 20.66], [-10.01, 2.89, 23.94], [-2.5, 5.78, 23.89], [-3.74, 7.95, 7.48], [-2.49, 7.22, 7.48], [-2.51, 7.21, 10.8], [-3.76, 7.94, 10.8], [-3.75, 7.95, 14.17], [-2.5, 7.22, 14.17], [-2.5, 7.22, 17.41], [-3.75, 7.95, 17.41], [-3.75, 7.94, 20.66], [-2.5, 7.22, 20.66], [-2.5, 7.22, 23.91], [-3.75, 7.95, 23.97], [-8.77, -0.25, 36.0], [-2.63, 7.77, 35.41], [-7.26, 1.06, 33.42], [-7.39, -1.76, 32.89], [-7.27, 1.05, 30.35], [-7.39, -1.76, 29.75], [-8.76, -0.27, 27.79], [-2.64, 7.76, 27.13], [-8.52, 5.38, 36.0], [-8.64, 2.57, 35.41], [-7.01, 6.69, 33.42], [-7.14, 3.87, 32.89], [-7.01, 6.69, 30.35], [-7.15, 3.87, 29.76], [-8.52, 5.37, 27.8], [-8.63, 2.55, 27.16], [-5.77, 2.35, 36.0], [-5.89, -0.46, 35.41], [-4.25, 3.66, 33.42], [-4.39, 0.84, 32.89], [-4.26, 3.66, 30.35], [-4.38, 0.84, 29.76], [-5.76, 2.37, 27.82], [-5.88, -0.47, 27.2], [-3.01, -0.68, 36.0], [-5.64, 5.17, 35.41], [-1.5, 0.63, 33.42], [-4.14, 6.47, 32.89], [-1.51, 0.62, 30.33], [-4.15, 6.48, 29.74], [-3.02, -0.68, 27.78], [-5.66, 5.17, 27.16], [-2.76, 4.95, 36.0], [-2.88, 2.14, 35.41], [-10.01, 4.09, 33.42], [-1.39, 3.44, 32.89], [-10.02, 4.09, 30.33], [-1.38, 3.43, 29.74], [-2.76, 4.97, 27.8], [-2.9, 2.16, 27.17]], "largest_force_eV_per_A": 0.082}, "run_times": ["structure search with the learned potential PET-MAD and D3 (220 atoms): 886 s on 16 vCPUs (AMD EPYC).", "r²SCAN+rVV10 potentials and edges of a bulk crystal in our DFT code (4 atoms): 3 s on 16 vCPUs (AMD EPYC).", "HSE06 band edges of a bulk crystal in our DFT code (4 atoms): 4 s on 16 vCPUs (AMD EPYC).", "r²SCAN+rVV10 relaxation of a slab in our DFT code, 3 runs (40 to 220 atoms): 31 to 583 s each on 16 vCPUs (AMD EPYC).", "r²SCAN+rVV10 single point of a slab in our DFT code, 3 runs (40 to 220 atoms): 58 to 648 s each on 16 vCPUs (Intel Xeon)."]}